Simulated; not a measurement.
{"material": "P6/mmm VB₂(10-11) on R-3m Bi₂Te₂S(0001)", "family": "metals on semiconductors and insulators", "design": {"substrate": "Bi2Te2S", "film": "VB2", "fit": 1}, "method": "One abrupt interface between two stoichiometric slabs in vacuum, at 0 K, with the film strained to the substrate. Indices are on the axes of each space group's standard setting. Each crystal was relaxed beforehand in r²SCAN+rVV10 in VASP. The learned potential PET-MAD ranked its faces and endings, and with D3 chose the arrangement, and but for magnetic metals and some other magnets set the film's thinning and inner displacements and each slab's far face, which DFT holds as they are. r²SCAN+rVV10 in our DFT code (PAW, 480 eV, dipole correction) relaxed up to 6 Å on each side of the interface, and the same atoms of each slab alone, for up to three pairs of endings. The values are those of the pair with the highest work of separation less the cost of its two cuts, which is the potential's less what the bare slabs gain in DFT. Band edges are those of the unstrained bulk crystals in HSE06, plus any spin–orbit shift, lined up by the atoms' potentials in each slab's middle, and followed to the interface along any field there. The spin–orbit shifts of Bi₂Te₂S are HSE06's own, on that build. They're how far the whole zone's edges move, against the mean potential, when the coupling is turned on.", "check_against_measurements": {"summary": "The barriers were compared with published measurements on 249 pairs, whatever face was measured and with a pair's two barriers related by its measured gap, and were 0.45 eV off for electrons and 0.53 for holes (root mean square), with the largest misses on wide gaps. Their differences between two substrates under one metal beat predicting none, though for electrons only narrowly without the gaps of over 5 eV, but those between two metals on one substrate didn't: they were 0.44 eV off against 0.38, though 70% of those measured at 0.2 eV or more had the right sign. The works were compared with those of 62 pairs, mostly from liquid drops on ceramics or glass and then raised by 28% (the median by which the solid metals' calculated surface energies exceed their liquids' measured surface tensions), and were 0.76 J/m² too high on average, most of all on nitrides, SiC and diamond, and their differences were worse than predicting none (1.04 against 0.54 J/m²). The dipole is unchecked. Where two metals' barriers were calculated to differ by 0.65 eV or more, the measured difference was typically a third of that, so a ranking of metals is the calculation's, and may not hold in real contacts. The 25 electron barriers that were calculated at 0.6 eV or less, with 1.5 eV or more for holes, were 0.5 eV too low on average. About a fifth of the library was added after this comparison: most of its magnets, ordered alloys and semimetals, every crystal of over 24 atoms, and those with Pr, Nd or a noble gas. Eleven electron barriers with those metals, seven of them Cr's, were then 0.77 eV off, or 0.43 without Cr on BN, which was 2.2 eV too low. Three more were stopped unfinished.", "properties": {"electron barrier": {"bar": "missed, with an error in a change of substrate of 0.63 eV, against a bar of 0.40 and 1.31 for predicting no change", "least_change_taken_as_resolved": "0.65 eV"}, "hole barrier": {"bar": "missed, with an error in a change of substrate of 0.80 eV, against a bar of 0.40 and 1.71 for predicting no change", "least_change_taken_as_resolved": "0.8 eV"}}, "failed": {"a barrier's change between two metals on one substrate": "an error of 0.44 eV, against a bar of 0.40 and 0.38 for predicting no change", "work of separation": "an error in a change of 1.04 J/m², against a bar of 0.45 and 0.54 for predicting no change"}}, "known_limit": "Against measurements of liquid metals on crystals with a gap, this method's works of separation did worse than predicting no change. They are those of ideal, clean faces, and can be many times the measured ones, above all on diamond, SiC and nitrides. Our DFT code often warns that a k-mesh, which is shifted off Γ, lacks the crystal's symmetry. For 107 bulk crystals with that warning, the HSE06 gaps were within 0.1 eV of VASP's. Its effect on the slabs is untested.", "warnings": ["Nothing tests how far the two crystals would react in time, or whether this interface could be grown. Other faces, endings or oxygen contents can give very different values."], "caution": "Some of these results are doubtful; see the notes after them.", "substrate": {"formula": "Bi2Te2S", "space_group": "R-3m", "lattice_lengths_A": [4.259, 4.259, 30.581], "face": "(0001)", "cells_in_the_ending": 1, "outer_planes_before_relaxing": "Te, Bi at 1.8 Å", "on_the_relaxed_bare_face": "each element's outermost atom lies at a depth of 0.0 Å for Te, 1.8 Å for Bi and 3.5 Å for S", "hse06_gap_eV": 0.14, "r2scan_rvv10_gap_without_spin_orbit_coupling_eV": 0.61, "spin_orbit_coupling_included": true, "bare_ionisation_energy_eV": 5.33, "bare_electron_affinity_eV": 5.2}, "film": {"formula": "VB2", "space_group": "P6/mmm", "lattice_lengths_A": [2.986, 2.986, 3.008], "face": "(10-11)", "cells_in_the_ending": 1, "outer_planes_before_relaxing": "B, V at 0.3 Å, B at 0.7 Å, B at 2.0 Å", "on_the_relaxed_bare_face": "each element's outermost atom lies at a depth of 0.0 Å for B and 0.4 Å for V", "note": "The lattice lengths are the unstrained crystal's, and the bare levels the strained film's.", "bare_work_function_eV": 4.73}, "fit": "8 cells of VB₂(10-11) on 6 of Bi₂Te₂S(0001), with [2-1-1-3] along [1-210], in 94.3 Å² and 234 atoms; the film is strained by +0.5% and −1.0% in the plane and +0.3% along its normal", "values": {"electron_barrier_eV": null, "hole_barrier_eV": null, "work_of_separation_J_per_m2": 0.53, "shortest_distance_across_A": 2.65, "interface_dipole_eV": null}, "standard_errors": {"electron_barrier_eV": null, "hole_barrier_eV": null, "interface_dipole_eV": null}, "definitions": {"electron_barrier_eV": "The substrate's conduction edge less the Fermi level.", "hole_barrier_eV": "The Fermi level less the substrate's valence edge.", "work_of_separation_J_per_m2": "The energy to part the interface into two relaxed slabs, with the film still strained.", "shortest_distance_across_A": "The shortest distance between an atom of the substrate and one of the film.", "interface_dipole_eV": "How far joining raises the film's levels against the substrate's, from where a common vacuum level puts them.", "standard_errors": "Rough allowances for tied endings, a field in a slab, charge in r²SCAN's bands or a semimetal's gap on the k-mesh. They aren't statistical, and leave out the method's own error."}, "search": ["the learned potential PET-MAD, with D3's dispersion, relaxed 32 placings, and has a work of separation of 0.64 J/m² for this one", "Bi₂Te₂S ends, before relaxing and in one cell of its face, in Te, Bi at 1.8 Å", "VB₂ ends, before relaxing and in one cell of its face, in B, V at 0.3 Å, B at 0.7 Å, B at 2.0 Å"], "other_endings": [], "bonding": "shortest distance across 2.65 Å (B–Te, the film's atom first); contacts within 1.17 times their covalent radii and 0.7 Å of both atoms' shortest: V–Te 5.3 per nm² at 2.85–3.13 Å", "structure": {"cell_A": [[4.259, 0.0, 0.0], [0.0, 22.131, 0.0], [0.0, 0.0, 53.76]], "symbols": "Te Bi S Bi Te Te Bi S Bi Te Te Bi S Bi Te Te Bi S Bi Te Te Bi S Bi Te Te Bi S Bi Te Te Bi S Bi Te Te Bi S Bi Te Te Bi S Bi Te Te Bi S Bi Te Te Bi S Bi Te Te Bi S Bi Te Te Bi S Bi Te Te Bi S Bi Te Te Bi S Bi Te Te Bi S Bi Te Te Bi S Bi Te Te Bi S Bi Te B V B B V B B V B B V B B V B B V B B V B B V B B V B B V B B V B B V B B V B B V B B V B B V B B V B B V B B V B B V B B V B B V B B V B B V B B V B B V B B V B B V B B V B B V B B V B B V B B V B B V B B V B B V B B V B B V B B V B B V B B V B B V B B V B B V B B V B B V B B V B B V B", "substrate_atoms": 90, "positions_from_the_learned_potential_A": [[2.14, 3.69, 6.75], [2.13, 1.24, 8.52], [0.0, 2.46, 10.27], [2.13, 3.69, 11.99], [2.13, 1.23, 13.77], [4.26, 2.46, 16.95], [0.0, 0.0, 18.72], [2.13, 1.23, 20.45], [4.26, 2.46, 22.18], [0.0, 0.0, 23.96], [2.13, 1.23, 27.14], [0.0, 2.46, 28.92], [4.24, 0.13, 30.79], [2.19, 1.26, 32.47], [0.01, 2.42, 34.5], [0.01, 7.38, 6.75], [0.01, 4.92, 8.52], [2.13, 6.15, 10.27], [4.26, 7.38, 11.99], [0.0, 4.92, 13.77], [2.13, 6.15, 16.95], [2.13, 3.69, 18.72], [4.26, 4.92, 20.45], [2.13, 6.15, 22.18], [2.13, 3.69, 23.96], [4.26, 4.92, 27.14], [2.13, 6.15, 28.92], [2.36, 3.71, 30.76], [0.13, 4.92, 32.4], [2.43, 6.27, 34.19], [2.14, 11.07, 6.75], [2.13, 8.61, 8.52], [0.0, 9.84, 10.27], [2.13, 11.07, 11.99], [2.13, 8.61, 13.77], [4.26, 9.84, 16.95], [0.0, 7.38, 18.72], [2.13, 8.61, 20.45], [4.26, 9.84, 22.18], [0.0, 7.38, 23.96], [2.13, 8.61, 27.14], [0.0, 9.84, 28.92], [0.04, 7.21, 30.73], [2.25, 8.62, 32.31], [0.08, 9.91, 34.05], [0.01, 14.76, 6.75], [0.01, 12.3, 8.52], [2.13, 13.53, 10.27], [4.26, 14.75, 11.99], [0.0, 12.3, 13.77], [2.13, 13.52, 16.95], [2.13, 11.07, 18.72], [4.26, 12.3, 20.45], [2.13, 13.52, 22.18], [2.13, 11.07, 23.96], [4.26, 12.3, 27.14], [2.13, 13.52, 28.92], [2.11, 11.09, 30.54], [4.22, 12.31, 32.24], [2.08, 13.43, 34.06], [2.14, 18.45, 6.75], [2.13, 15.99, 8.52], [0.0, 17.22, 10.27], [2.13, 18.44, 11.99], [2.13, 15.98, 13.77], [4.26, 17.21, 16.95], [0.0, 14.75, 18.72], [2.13, 15.98, 20.45], [4.26, 17.21, 22.18], [0.0, 14.75, 23.96], [2.13, 15.98, 27.14], [0.0, 17.21, 28.92], [4.05, 14.85, 30.68], [2.02, 15.99, 32.37], [3.98, 17.24, 34.23], [0.01, 0.0, 6.75], [0.01, 19.68, 8.52], [2.13, 20.9, 10.27], [4.26, 22.13, 11.99], [0.0, 19.67, 13.77], [2.13, 20.9, 16.95], [2.13, 18.44, 18.72], [4.26, 19.67, 20.45], [2.13, 20.9, 22.18], [2.13, 18.44, 23.96], [4.26, 19.67, 27.14], [2.13, 20.9, 28.92], [2.11, 18.4, 30.65], [4.14, 19.62, 32.4], [2.05, 20.83, 34.17], [3.21, 20.9, 47.01], [1.16, 21.72, 46.58], [0.09, 19.74, 46.57], [1.08, 20.11, 45.08], [3.21, 20.9, 44.71], [1.08, 21.69, 44.42], [3.19, 19.31, 43.1], [1.05, 20.1, 42.78], [3.18, 20.89, 42.45], [4.24, 21.28, 41.15], [3.17, 19.31, 40.83], [1.04, 20.1, 40.5], [2.09, 20.48, 39.18], [4.22, 21.27, 38.89], [3.15, 19.3, 38.5], [4.18, 19.67, 37.05], [2.03, 20.47, 36.96], [4.21, 21.29, 36.63], [0.02, 18.13, 47.01], [2.23, 18.96, 46.58], [1.15, 16.97, 46.57], [2.14, 17.34, 45.08], [0.02, 18.13, 44.71], [2.14, 18.92, 44.42], [4.26, 16.55, 43.1], [2.12, 17.33, 42.78], [4.25, 18.12, 42.45], [1.04, 18.51, 41.15], [4.24, 16.54, 40.84], [2.11, 17.33, 40.5], [3.16, 17.72, 39.19], [1.03, 18.51, 38.89], [4.23, 16.53, 38.54], [1.01, 16.9, 37.12], [3.13, 17.66, 36.98], [1.05, 18.5, 36.61], [1.09, 15.37, 47.01], [3.29, 16.19, 46.58], [2.22, 14.21, 46.57], [3.21, 14.57, 45.08], [1.08, 15.37, 44.71], [3.21, 16.16, 44.42], [1.06, 13.78, 43.1], [3.18, 14.57, 42.78], [1.05, 15.36, 42.45], [2.11, 15.75, 41.15], [1.04, 13.77, 40.84], [3.17, 14.56, 40.51], [4.22, 14.95, 39.21], [2.1, 15.75, 38.92], [1.03, 13.77, 38.55], [2.06, 14.14, 37.14], [4.18, 14.93, 37.05], [2.09, 15.73, 36.66], [3.21, 9.83, 47.01], [1.16, 10.66, 46.58], [0.09, 8.68, 46.57], [1.08, 9.04, 45.08], [3.21, 9.83, 44.71], [1.08, 10.63, 44.42], [3.19, 8.25, 43.1], [1.05, 9.04, 42.78], [3.18, 9.83, 42.45], [4.24, 10.22, 41.15], [3.17, 8.24, 40.83], [1.03, 9.03, 40.5], [2.08, 9.42, 39.19], [4.21, 10.21, 38.91], [3.14, 8.24, 38.52], [4.14, 8.61, 37.08], [2.01, 9.4, 37.04], [4.18, 10.2, 36.54], [2.15, 12.6, 47.01], [0.1, 13.43, 46.58], [3.28, 11.44, 46.57], [0.01, 11.81, 45.08], [2.14, 12.6, 44.71], [0.01, 13.39, 44.42], [2.13, 11.01, 43.1], [4.25, 11.8, 42.78], [2.12, 12.59, 42.45], [3.17, 12.98, 41.15], [2.11, 11.01, 40.83], [4.23, 11.79, 40.51], [1.02, 12.18, 39.2], [3.15, 12.97, 38.92], [2.08, 11.0, 38.52], [3.09, 11.38, 37.06], [0.96, 12.18, 37.03], [3.17, 12.99, 36.61], [0.02, 7.07, 47.01], [2.23, 7.89, 46.58], [1.15, 5.91, 46.57], [2.14, 6.28, 45.08], [0.02, 7.07, 44.71], [2.14, 7.86, 44.42], [4.26, 5.48, 43.1], [2.12, 6.27, 42.78], [4.25, 7.06, 42.45], [1.04, 7.45, 41.15], [4.23, 5.48, 40.83], [2.09, 6.26, 40.5], [3.14, 6.65, 39.19], [1.01, 7.44, 38.9], [4.19, 5.47, 38.53], [0.93, 5.84, 37.09], [3.05, 6.62, 36.99], [0.98, 7.44, 36.62], [1.09, 4.3, 47.01], [3.29, 5.13, 46.58], [2.22, 3.14, 46.57], [3.21, 3.51, 45.08], [1.08, 4.3, 44.71], [3.21, 5.09, 44.42], [1.06, 2.71, 43.1], [3.18, 3.5, 42.78], [1.05, 4.29, 42.45], [2.11, 4.68, 41.15], [1.04, 2.71, 40.83], [3.16, 3.5, 40.5], [4.21, 3.89, 39.2], [2.08, 4.68, 38.91], [1.01, 2.7, 38.54], [2.02, 3.09, 37.12], [4.15, 3.86, 37.02], [2.04, 4.67, 36.63], [2.15, 1.53, 47.01], [0.1, 2.36, 46.58], [3.28, 0.38, 46.57], [0.01, 0.74, 45.08], [2.14, 1.54, 44.71], [0.01, 2.33, 44.42], [2.13, 22.08, 43.1], [4.25, 0.74, 42.78], [2.12, 1.53, 42.45], [3.17, 1.92, 41.15], [2.11, 22.07, 40.83], [4.23, 0.73, 40.5], [1.01, 1.12, 39.19], [3.14, 1.91, 38.9], [2.08, 22.06, 38.52], [3.1, 0.31, 37.1], [0.95, 1.11, 37.02], [3.07, 1.9, 36.6]], "relaxed_positions_A": [[2.14, 3.69, 6.75], [2.13, 1.24, 8.52], [0.0, 2.46, 10.27], [2.13, 3.69, 11.99], [2.13, 1.23, 13.77], [4.26, 2.46, 16.95], [0.0, 0.0, 18.72], [2.13, 1.23, 20.45], [4.26, 2.46, 22.18], [0.0, 0.0, 23.96], [2.13, 1.23, 27.14], [0.0, 2.46, 28.92], [4.31, 0.13, 30.77], [2.21, 1.32, 32.45], [0.06, 2.51, 34.42], [0.01, 7.38, 6.75], [0.01, 4.92, 8.52], [2.13, 6.15, 10.27], [4.26, 7.38, 11.99], [0.0, 4.92, 13.77], [2.13, 6.15, 16.95], [2.13, 3.69, 18.72], [4.26, 4.92, 20.45], [2.13, 6.15, 22.18], [2.13, 3.69, 23.96], [4.26, 4.92, 27.14], [2.13, 6.15, 28.92], [2.34, 3.67, 30.76], [0.18, 4.93, 32.43], [2.42, 6.3, 34.15], [2.14, 11.07, 6.75], [2.13, 8.61, 8.52], [0.0, 9.84, 10.27], [2.13, 11.07, 11.99], [2.13, 8.61, 13.77], [4.26, 9.84, 16.95], [0.0, 7.38, 18.72], [2.13, 8.61, 20.45], [4.26, 9.84, 22.18], [0.0, 7.38, 23.96], [2.13, 8.61, 27.14], [0.0, 9.84, 28.92], [0.04, 7.31, 30.61], [2.23, 8.63, 32.24], [0.07, 9.89, 34.01], [0.01, 14.76, 6.75], [0.01, 12.3, 8.52], [2.13, 13.53, 10.27], [4.26, 14.75, 11.99], [0.0, 12.3, 13.77], [2.13, 13.52, 16.95], [2.13, 11.07, 18.72], [4.26, 12.3, 20.45], [2.13, 13.52, 22.18], [2.13, 11.07, 23.96], [4.26, 12.3, 27.14], [2.13, 13.52, 28.92], [2.1, 11.06, 30.51], [4.22, 12.3, 32.22], [2.07, 13.44, 34.04], [2.14, 18.45, 6.75], [2.13, 15.99, 8.52], [0.0, 17.22, 10.27], [2.13, 18.44, 11.99], [2.13, 15.98, 13.77], [4.26, 17.21, 16.95], [0.0, 14.75, 18.72], [2.13, 15.98, 20.45], [4.26, 17.21, 22.18], [0.0, 14.75, 23.96], [2.13, 15.98, 27.14], [0.0, 17.21, 28.92], [4.04, 14.87, 30.67], [2.02, 15.98, 32.36], [3.98, 17.22, 34.23], [0.01, 0.0, 6.75], [0.01, 19.68, 8.52], [2.13, 20.9, 10.27], [4.26, 22.13, 11.99], [0.0, 19.67, 13.77], [2.13, 20.9, 16.95], [2.13, 18.44, 18.72], [4.26, 19.67, 20.45], [2.13, 20.9, 22.18], [2.13, 18.44, 23.96], [4.26, 19.67, 27.14], [2.13, 20.9, 28.92], [2.1, 18.43, 30.62], [4.14, 19.63, 32.44], [2.04, 20.86, 34.19], [3.21, 20.89, 47.08], [1.16, 21.71, 46.65], [0.09, 19.73, 46.64], [1.08, 20.1, 45.15], [3.21, 20.89, 44.78], [1.08, 21.68, 44.48], [3.19, 19.3, 43.17], [1.05, 20.09, 42.85], [3.18, 20.88, 42.52], [4.24, 21.27, 41.21], [3.17, 19.3, 40.89], [1.04, 20.08, 40.56], [2.1, 20.48, 39.24], [4.22, 21.26, 38.93], [3.16, 19.29, 38.55], [4.18, 19.66, 37.1], [2.03, 20.46, 37.01], [4.22, 21.27, 36.68], [0.02, 18.12, 47.08], [2.23, 18.95, 46.65], [1.15, 16.96, 46.64], [2.14, 17.33, 45.15], [0.02, 18.12, 44.78], [2.14, 18.91, 44.48], [4.26, 16.53, 43.17], [2.12, 17.32, 42.85], [4.25, 18.11, 42.52], [1.04, 18.5, 41.21], [4.24, 16.53, 40.9], [2.11, 17.32, 40.56], [3.17, 17.72, 39.25], [1.04, 18.51, 38.93], [4.24, 16.53, 38.59], [1.01, 16.89, 37.15], [3.13, 17.66, 37.03], [1.05, 18.5, 36.68], [1.09, 15.35, 47.08], [3.29, 16.18, 46.65], [2.22, 14.2, 46.64], [3.21, 14.56, 45.15], [1.08, 15.36, 44.78], [3.21, 16.15, 44.48], [1.06, 13.77, 43.17], [3.18, 14.56, 42.85], [1.05, 15.35, 42.52], [2.11, 15.74, 41.21], [1.04, 13.76, 40.91], [3.17, 14.55, 40.57], [4.23, 14.95, 39.27], [2.11, 15.74, 38.96], [1.04, 13.76, 38.6], [2.05, 14.13, 37.16], [4.17, 14.91, 37.1], [2.09, 15.72, 36.71], [3.21, 9.82, 47.08], [1.16, 10.65, 46.65], [0.09, 8.66, 46.64], [1.08, 9.03, 45.15], [3.21, 9.82, 44.78], [1.08, 10.61, 44.48], [3.19, 8.24, 43.17], [1.05, 9.02, 42.85], [3.18, 9.81, 42.52], [4.24, 10.2, 41.21], [3.16, 8.23, 40.9], [1.03, 9.02, 40.56], [2.09, 9.41, 39.26], [4.22, 10.21, 38.95], [3.14, 8.23, 38.57], [4.14, 8.6, 37.12], [2.01, 9.39, 37.08], [4.19, 10.2, 36.63], [2.15, 12.59, 47.08], [0.1, 13.41, 46.65], [3.28, 11.43, 46.64], [0.01, 11.8, 45.15], [2.14, 12.59, 44.78], [0.01, 13.38, 44.48], [2.13, 11.0, 43.17], [4.25, 11.79, 42.85], [2.12, 12.58, 42.52], [3.17, 12.97, 41.21], [2.1, 11.0, 40.9], [4.23, 11.78, 40.57], [1.03, 12.17, 39.27], [3.16, 12.97, 38.96], [2.1, 11.0, 38.58], [3.09, 11.37, 37.1], [0.96, 12.16, 37.09], [3.16, 12.98, 36.68], [0.02, 7.05, 47.08], [2.23, 7.88, 46.65], [1.15, 5.9, 46.64], [2.14, 6.26, 45.15], [0.02, 7.06, 44.78], [2.14, 7.85, 44.48], [4.26, 5.47, 43.17], [2.12, 6.26, 42.85], [4.25, 7.05, 42.52], [1.04, 7.44, 41.21], [4.23, 5.47, 40.9], [2.09, 6.25, 40.56], [3.14, 6.64, 39.24], [1.01, 7.43, 38.93], [4.2, 5.46, 38.57], [0.92, 5.83, 37.11], [3.04, 6.61, 37.02], [0.98, 7.44, 36.67], [1.09, 4.29, 47.08], [3.29, 5.11, 46.65], [2.22, 3.13, 46.64], [3.21, 3.5, 45.15], [1.08, 4.29, 44.78], [3.21, 5.08, 44.48], [1.06, 2.7, 43.17], [3.18, 3.49, 42.85], [1.05, 4.28, 42.52], [2.11, 4.67, 41.21], [1.04, 2.7, 40.9], [3.16, 3.49, 40.56], [4.21, 3.88, 39.25], [2.08, 4.67, 38.94], [1.01, 2.7, 38.58], [2.02, 3.07, 37.15], [4.14, 3.84, 37.06], [2.05, 4.67, 36.69], [2.15, 1.52, 47.08], [0.1, 2.35, 46.65], [3.28, 0.36, 46.64], [0.01, 0.73, 45.15], [2.14, 1.52, 44.78], [0.01, 2.31, 44.48], [2.13, 22.07, 43.17], [4.25, 0.72, 42.85], [2.12, 1.51, 42.52], [3.17, 1.9, 41.21], [2.1, 22.06, 40.9], [4.23, 0.72, 40.56], [1.02, 1.11, 39.25], [3.15, 1.9, 38.95], [2.09, 22.06, 38.57], [3.09, 0.3, 37.11], [0.95, 1.09, 37.07], [3.1, 1.89, 36.69]], "largest_force_eV_per_A": 0.027}, "notes_on_the_results": {"warnings": ["Spin–orbit coupling may close or invert Bi₂Te₂S's gap, so its edges may be out by a few tenths of an eV.", "The Fermi level has reached r²SCAN's own conduction band, whose carriers hold it back, so the barriers are less sure. The edges are read just behind the relaxed atoms.", "The comparison with measurements had no search of the whole zone, and took every spin–orbit shift from r²SCAN, so it doesn't test how the edges of Bi₂Te₂S are found here."], "why_null": "Values of electron_barrier_eV, hole_barrier_eV and interface_dipole_eV that aren't known to be sound are left out."}, "run_times": ["structure search with the learned potential PET-MAD and D3 (234 atoms): 380 s on 16 vCPUs (AMD EPYC).", "r²SCAN+rVV10 potentials and edges of a bulk crystal in our DFT code (5 atoms): 14 s on 16 vCPUs (AMD EPYC).", "HSE06 band edges of a bulk crystal in our DFT code (5 atoms): 16 s on 16 vCPUs (AMD EPYC).", "r²SCAN+rVV10 relaxation of a slab in our DFT code, 3 runs (90 to 234 atoms): 175 to 1,513 s each on 16 vCPUs (Intel Xeon).", "r²SCAN+rVV10 single point of a slab in our DFT code (234 atoms): 309 s on 60 vCPUs (AMD EPYC).", "r²SCAN+rVV10 single point of a slab in our DFT code, 2 runs (90 to 144 atoms): 188 to 349 s each on 16 vCPUs (Intel Xeon).", "HSE06 band edges of Bi₂Te₂S, at listed points and over the zone, in our DFT code (5 atoms): 21 s on 16 vCPUs (Intel Xeon).", "HSE06 band edges of Bi₂Te₂S over the zone, without and with spin–orbit coupling, each started from r²SCAN, in our DFT code (5 atoms): 418 s on 16 vCPUs (Intel Xeon)."]}